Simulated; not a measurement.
{"formula": "YAtBr2", "space_group": "C2/m", "property": "orbital make-up of the electronic states", "method": {"name": "r²SCAN+rVV10, with Löwdin's projections of the states", "program": "our DFT code", "known_error": "In our tests on 61 crystals, our DFT code and VASP agreed within 0.05 eV on a centre and 1 point on a share nine times in ten, but another choice of orbitals often changes a share by 10 to 60% of itself, and typically moves a centre by 0.1 eV, or by 0.3 for an early metal's d and 0.7 for a metal's p."}, "notes": ["Our DFT code projects the states on free atoms' orbitals, made orthogonal by Löwdin's method, and our own script averages over energy, so counts and shares are approximate.", "A shell's centre is the mean energy of the middle 80% of its filled states, over all its element's atoms, and its marks are the means around their 10% and 90% points. Its count includes its share of the bonds, so a formally empty shell has one too.", "Energies are from the valence-band top, and states are counted down to −17 eV. A shell may have gaps between its marks, so its centre is a mean and needn't be a level. Weight in a distant band can pull a mark far out, and the centre too.", "The shares of the highest filled and the lowest empty state are means over any states that are degenerate with them. Those within 0.3 eV can differ, since a flatter band nearby can outweigh that state.", "The rest of the states lies in shells that aren't named, such as most elements' outer s, or in no orbital, as between the atoms. Most metals' empty p shells aren't projected on, so their neighbours' counts and shares take in part of that weight.", "The d shell of Y is wide enough to take in part of the neighbours' states, so its weight in the filled states can be too high.", "These states are calculated without spin–orbit coupling, which would split At 6p and Br 4p.", "The remaining notes are on the crystal's structure and ground state.", "Nearly all the compounds of At from which the hull is built are copies of like elements' compounds, so a missing competing phase is likelier than usual.", "Spin–orbit coupling, left out unless a result names it, is strong in At. In our r²SCAN tests it raised four astatides' formation energies by 0.2 eV per At atom, lowered KAtF₄'s by as much, and narrowed the astatides' gaps by up to 0.9 eV.", "The gap of a halide in r²SCAN+rVV10 is typically 25 to 35% too narrow, by our tests.", "With spin–orbit coupling a gap in r²SCAN+rVV10 is usually too narrow, so it needn't be nearer the real one than the gap without."], "values": {"filled_shells": {"Y 4d": {"electrons_per_atom": 1.7, "centre_eV": null, "lower_mark_eV": null, "upper_mark_eV": -0.6}, "At 6p": {"electrons_per_atom": 5.3, "centre_eV": -0.78, "lower_mark_eV": -2.2, "upper_mark_eV": -0.1}, "Br 4p": {"electrons_per_atom": 5.4, "centre_eV": -2.11, "lower_mark_eV": -3.1, "upper_mark_eV": -1.0}}, "shares_within_0.3_eV_of_the_valence_band_top_percent": {"At 6p": 81, "Br 4p": 13, "Y 4d": 4, "the rest": 1}, "shares_within_0.3_eV_of_the_conduction_band_bottom_percent": {"Y 4d": 83, "Br 4p": 7, "At 6p": 5, "the rest": 5}, "shares_of_the_highest_filled_state_percent": {"At 6p": 78, "Br 4p": 16, "Y 4d": 4, "the rest": 2}, "shares_of_the_lowest_empty_state_percent": {"Y 4d": 82, "Br 4p": 6, "At 6p": 5, "the rest": 6}}, "structure": {"cell": {"a": 7.04, "b": 13.097, "c": 6.859, "beta": 103.57}, "sites": [["Y", "4g", 0, 0.1683, 0], ["At", "4i", 0.2311, 0, 0.2778], ["Br", "8j", 0.2702, 0.1828, 0.7612]], "relaxed_in": "r²SCAN+rVV10", "starting_structure": "a guess, made by putting other elements into another crystal's structure, with its cell estimated from like compounds, by learned potentials and a fit to DFT's volumes"}, "ground_state": {"method": "r²SCAN+rVV10", "program": "our DFT code", "energy_above_hull_meV_per_atom": 5, "magnetic_order": "none"}, "notes_on_the_results": {"notes": ["Part of Y 4d lies far down, among the s bands, which pull its lower mark down to −11.7 eV, and can pull its centre too, which comes out at −2.79 eV, so neither is given as a value."]}, "run_times": {"this_property": ["Our DFT code, r²SCAN+rVV10 single point with density of states (8 atoms, 4×4×4 k-mesh, 9×9×9 k-mesh for the density of states): 36 s on 16 vCPUs (Intel Xeon)."]}}